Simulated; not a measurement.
{"film": "amorphous InGaZnO₄ (cooled at 3 K/ps)", "defect": "an oxygen vacancy", "series": "Oxygen vacancies in amorphous InGaZnO₄ (cooled at 3 K/ps), from site to site", "method": "Plane-wave PAW DFT in our DFT code, at the one k-point (¼, ¼, ¼) and at the film's own fixed lattice. r²SCAN found the structures, with the middle of a smooth cutoff at 330 eV in the searches and then at 540 eV. HSE06, DD-PBE0 and HISS are single points at those structures, at 510 eV. DD-PBE0 has 1/ε∞ = 0.275 of exact exchange, by the film's calculated ε∞, and HISS is a double range-separated hybrid. An even number of electrons was relaxed without spin, and then tested for a lower magnetic state in r²SCAN, but in the hybrids only at saddles with a narrow gap. \"HSE06, relaxed\" is no single point, but has each structure converged again in HSE06. At each charge DFT relaxed starting structures about the site, and for a full shell that stayed there a learned potential proposed more. The lowest form at the site was taken, which needn't be the lowest in the cell. Where hops were searched, it then settled, step by step, into any lower minimum that it reaches with its electrons kept, either over less than 0.2 eV or, if that minimum is no hop away, by a way no higher than its lowest hop. Values are for the settled form unless they say otherwise. A vacancy lies at that O site of the perfect film which is left over when all O are matched to those by the least movement, so it can move while trapped electrons stay on some of the same metals. An ionised one often settles at another site, and its main level then includes that move. Annealing, which wasn't done, would let an ionised one find lower sites and the glass close up further about it, and so raise its levels. A hop moves an O or H by over 1.5 Å to another site, or changes what an H is bonded to. It keeps any trapped electrons at every minimum and saddle on its way, and in r²SCAN has a barrier back of at least 0.15 eV. Its barrier is r²SCAN's highest saddle over the start, with no zero-point energy or correction for images. Where it has several, those within 0.1 eV of that one were tested too, and some lower ones, as where its prefactor is large. Its rate adds the waiting time over any of them that lengthens the wait by a quarter or more in some method. An untested one may still be the slowest. A rate is along that one way, and counts no time in any minimum but the start. A hop's end may fall further. A single hop may be undone, so these aren't the activation energies of diffusion. Climbing-image nudged elastic bands (NEBs) ran towards the likeliest neighbouring minima. A saddle was sought at each hump, and any that converged was relaxed down both sides, until saddles, or NEBs with no hump, joined the two ends, or a few rounds had run. The lowest hops found are given, with each sort of end in turn. Rates are from harmonic transition-state theory with quantum modes and no thermal expansion, times Skodje and Truhlar's tunnelling factor for a parabolic barrier. A prefactor is one saddle's rate divided by exp(−barrier/kT), so it includes the zero-point energy, which the barrier leaves out. Every method's rate has r²SCAN's prefactor, in which any other mode within 15 cm⁻¹ of zero counts as 15. The modes are the whole cell's, at the lower cutoff. Structures and charges are r²SCAN's. In, Ga and Zn count as bonded to O within 2.65, 2.35 and 2.5 Å, and to H within 2.45, 2.2 and 2.25. A bond to O is broken or made if it passes that by 0.15 Å on both sides. Coordinates are in Å from the O, the vacant site, the H or the middle of two H.", "film's_making": "The film is modelled by 8 cubic, periodic and stoichiometric cells of 168 atoms, with no surface and no hydrogen of their own. A learned potential cooled each from a melt, at 3 K/ps from 1,900 to 700 K, at no pressure. r²SCAN relaxed the cells to zero pressure, though a cube keeps a shear stress of about 1 GPa, and aged them: it put a vacancy (neutral, and +2) or a proton at each O, or a hydride beside each metal atom, relaxed, undid that and relaxed again, and kept any form that was over 0.04 eV lower with no O–O or metal–metal bond. A wider search can still find lower ones. A sputtered or ALD film isn't made so, and its structure may differ.", "known_errors": "At 34 sites r²SCAN's search was repeated with twice the effort and another seed. Of their 50 lowest barriers, 37 stayed within 0.05 eV. The rest moved by a median of 24%, and three several-fold, mostly as the defect began in another form. At the full cutoff and with opposite finite differences, 12 hops' r²SCAN prefactors moved by 0.08 of a decade (root mean square; 20%), but the harmonic approximation itself wasn't tested. Converged again in cells eight times as large, in r²SCAN at the lower cutoff, 61 barriers moved by 0.10 eV (root mean square; 12% of their mean), and most where the defect rearranges the film widely. Nine more had saddles whose filled level lay over r²SCAN's conduction edge or within 0.3 eV of it, and at least four of those ionised. Even with their electrons kept at the defect, the nine fell by 25% on average (17% in HSE06 at those structures), and two by over 75%. At the same structures, 31 r²SCAN barriers differed in VASP by 0.05 eV (root mean square; 6%). Against the RPA at the same structures, 36 barriers of defects with H were on average 12% lower in r²SCAN, and 7 to 8% in HSE06 and DD-PBE0, while HISS's scattered by 12%. For 24 of bare vacancies, the root mean square difference was 5% in HSE06 and DD-PBE0, 10% in r²SCAN and 14% in HISS. ", "lab_check": "We found no measured barrier or rate that is known to be this defect's, so these values are unchecked. Models of films' anneals and transistors' drift that were built on like calculations have missed their tests against measurements.", "cell": {"atoms": "In24 Ga24 Zn24 O96", "side_Å": 12.9, "film's_density_g/cm³": 5.88}, "site": "cell 7, site 75 (In3), an O that was chosen at random, apart from its cell's others", "charges": [{"charge": "+2", "start": {"vacant_O_site_in_the_perfect_film": {"its_metals_(and_how_many_O_each_has)": "In at 2.06 Å (5 O), In at 2.09 Å (6 O), In at 2.10 Å (6 O)", "Bader_charge_e": -1.28, "electron's_potential_energy_over_the_mean_at_O_eV": 0.42}}, "search": "11 relaxations at neighbouring places, 36 NEBs and 37 saddles", "hops": [{"hop": "the vacancy moves", "saddles_on_the_way": 1, "film's_change": {"furthest_move": "O by 1.89 Å", "move_over_0.5_Å": "4 O", "bonds_broken": "2 Ga–O and 1 Zn–O", "bonds_made": "1 In–O, 1 Ga–O and 1 Zn–O"}, "saddle": {"its_unstable_mode_moves_most": "O", "moving_O's_metals": "In at 2.03 Å (5 O), In at 2.03 Å (6 O)", "atoms_within_3.5_Å_of_the_moving_O_xyz": "O 0.00 0.00 0.00; In -0.84 1.54 1.03; In 1.13 -1.69 -0.08; Ga -1.41 -1.36 -1.33; O -1.02 -2.31 0.42; O -0.35 2.77 -0.56; O 0.19 -1.85 -2.17; Ga -2.00 -1.42 1.68; O -2.34 0.10 -1.88; O -1.68 0.16 2.63; O 3.09 -1.24 -0.66"}, "end": {"metals_about_the_emptied_site": "GaZn3"}, "end_over_the_start_eV": {"r²SCAN": -0.98, "HSE06": -1.02, "DD-PBE0": -1.05, "HISS": -1.21, "HSE06, relaxed": -1.03}, "barrier_eV": {"r²SCAN": 0.45, "HSE06": 0.41, "DD-PBE0": 0.4, "HISS": 0.29, "HSE06, relaxed": 0.41}, "barrier's_range_across_methods": {"eV": 0.16, "percent_of_their_mean": 41}, "notes": ["It has no rates, as the start or the saddle has another imaginary mode, or the saddle none."]}, {"hop": "the vacancy moves", "saddles_on_the_way": 5, "film's_change": {"furthest_move": "O by 2.36 Å", "move_over_0.5_Å": "11 O, 2 In, 2 Zn and 3 Ga", "bonds_broken": "5 In–O, 2 Ga–O and 2 Zn–O", "bonds_made": "4 In–O, 1 Ga–O and 5 Zn–O"}, "saddle": {"its_unstable_mode_moves_most": "O", "moving_O's_metals": "Ga at 1.82 Å (4 O), In at 1.99 Å (5 O)", "atoms_within_3.5_Å_of_the_moving_O_xyz": "O 0.00 0.00 0.00; Ga 1.11 1.41 -0.34; In -1.20 -0.03 1.60; O -2.08 -1.74 0.56; O 2.73 0.81 0.24; O 0.67 2.87 0.74; O 1.05 2.05 -2.06; O 0.01 0.83 3.18; Zn 3.20 -1.04 0.32; Zn -2.30 -0.10 -2.49; O 1.67 -1.27 -2.68; Zn 1.11 0.51 -3.25", "imaginary_wavenumber_cm⁻¹": 69}, "end": {"metals_about_the_emptied_site": "InGaZn"}, "end_over_the_start_eV": {"r²SCAN": -0.02, "HSE06": -0.07, "DD-PBE0": -0.11, "HISS": -0.24, "HSE06, relaxed": -0.08}, "barrier_eV": {"r²SCAN": 0.67, "HSE06": 0.61, "DD-PBE0": 0.59, "HISS": 0.51, "HSE06, relaxed": 0.61}, "barrier's_range_across_methods": {"eV": 0.16, "percent_of_their_mean": 26}, "zero-point_change_eV": 0.06, "other_saddles_that_slow_it": [{"over_r²SCAN's_highest_eV": {"r²SCAN": -0.06, "HSE06": 0.0, "DD-PBE0": 0.01, "HISS": 0.09}, "imaginary_wavenumber_cm⁻¹": 63, "zero-point_change_eV": 0.03, "prefactor_THz": {"100 °C": 0.4, "250 °C": 0.47, "400 °C": 0.5}}, {"over_r²SCAN's_highest_eV": {"r²SCAN": -0.09, "HSE06": -0.04, "DD-PBE0": -0.03, "HISS": 0.03}, "imaginary_wavenumber_cm⁻¹": 86, "zero-point_change_eV": 0.03, "prefactor_THz": {"100 °C": 0.27, "250 °C": 0.32, "400 °C": 0.34}}], "rates": {"100 °C": {"prefactor_THz": 0.063, "log10_of_the_rate_per_second": {"r²SCAN": 1.7, "HSE06": 2.5, "DD-PBE0": 2.7, "HISS": 3.2, "HSE06, relaxed": 2.4}, "range_in_decades": 1.5}, "250 °C": {"prefactor_THz": 0.086, "log10_of_the_rate_per_second": {"r²SCAN": 4.4, "HSE06": 5.0, "DD-PBE0": 5.1, "HISS": 5.5, "HSE06, relaxed": 4.9}, "range_in_decades": 1.1}, "400 °C": {"prefactor_THz": 0.099, "log10_of_the_rate_per_second": {"r²SCAN": 5.9, "HSE06": 6.3, "DD-PBE0": 6.4, "HISS": 6.8, "HSE06, relaxed": 6.3}, "range_in_decades": 0.8}}, "notes": ["Its rates count the other saddles given too, while the barrier and the prefactor beside them are those of r²SCAN's highest alone. A height over it is from single points at both saddles, as the search left them, with spin tested only at a narrow gap. Relaxed HSE06 takes HSE06's."]}, {"hop": "the vacancy moves", "saddles_on_the_way": 3, "film's_change": {"furthest_move": "O by 2.00 Å", "move_over_0.5_Å": "16 O, 4 In, 3 Zn and 2 Ga", "bonds_broken": "5 In–O, 1 Ga–O and 3 Zn–O", "bonds_made": "6 In–O, 1 Ga–O and 5 Zn–O"}, "saddle": {"its_unstable_mode_moves_most": "O", "moving_O's_metals": "Ga at 1.87 Å (4 O), Zn at 1.99 Å (4 O), In at 2.31 Å (5 O)", "atoms_within_3.5_Å_of_the_moving_O_xyz": "O 0.00 0.00 0.00; Ga -0.82 1.24 -1.13; Zn 1.52 -1.21 -0.43; In -0.09 -0.57 2.24; O 1.63 -1.37 1.57; Zn 1.57 2.16 0.43; O -0.36 2.83 -0.22; O -2.59 1.11 -0.75; O -1.76 0.84 2.28; In -2.98 -0.09 0.82; Zn -0.94 2.63 1.64; O 0.98 -3.00 -0.98; O -0.59 1.55 -2.88", "imaginary_wavenumber_cm⁻¹": 95}, "end": {"metals_about_the_emptied_site": "GaZn2"}, "end_over_the_start_eV": {"r²SCAN": 0.52, "HSE06": 0.56, "DD-PBE0": 0.54, "HISS": 0.52, "HSE06, relaxed": 0.56}, "barrier_eV": {"r²SCAN": 0.75, "HSE06": 0.75, "DD-PBE0": 0.74, "HISS": 0.75, "HSE06, relaxed": 0.77}, "barrier's_range_across_methods": {"eV": 0.03, "percent_of_their_mean": 4}, "zero-point_change_eV": 0.03, "rates": {"100 °C": {"prefactor_THz": 0.16, "log10_of_the_rate_per_second": {"r²SCAN": 1.1, "HSE06": 1.0, "DD-PBE0": 1.2, "HISS": 1.1, "HSE06, relaxed": 0.8}, "range_in_decades": 0.4}, "250 °C": {"prefactor_THz": 0.19, "log10_of_the_rate_per_second": {"r²SCAN": 4.1, "HSE06": 4.0, "DD-PBE0": 4.1, "HISS": 4.1, "HSE06, relaxed": 3.9}, "range_in_decades": 0.3}, "400 °C": {"prefactor_THz": 0.2, "log10_of_the_rate_per_second": {"r²SCAN": 5.7, "HSE06": 5.7, "DD-PBE0": 5.8, "HISS": 5.7, "HSE06, relaxed": 5.6}, "range_in_decades": 0.2}}}]}, {"charge": "0", "start": {"vacant_O_site_in_the_perfect_film": {"its_metals_(and_how_many_O_each_has)": "In at 2.06 Å (5 O), In at 2.09 Å (6 O), In at 2.10 Å (6 O)", "Bader_charge_e": -1.28, "electron's_potential_energy_over_the_mean_at_O_eV": 0.42}, "trapped_electrons": {"of_the_highest_filled_level": "In with 4 O has 22% (and gains 0.70 e), In with 5 O has 11% (and gains 0.30 e), In with 5 O has 7% (and gains 0.21 e)", "closest_of_those_metals": "In–In at 2.88 Å, against 3.14 in the perfect film"}}, "search": "12 relaxations at neighbouring places, 12 NEBs and 11 saddles", "ionising": "It can give electrons to the conduction band. In r²SCAN the lowest such way found has its top 1.20 eV over the start. That is only an upper bound, and has no rate, since the band lies well over its true edge at this k-point. That way is lower than any hop that was found at this charge, so in r²SCAN it would probably ionise first.", "hops": [{"hop": "the vacancy moves", "saddles_on_the_way": 1, "film's_change": {"furthest_move": "O by 2.99 Å", "move_over_0.5_Å": "1 O", "bonds_broken": "1 In–O and 1 Zn–O", "bonds_made": "1 In–O"}, "saddle": {"its_unstable_mode_moves_most": "O", "moving_O's_metals": "In at 1.98 Å (4 O), In at 2.01 Å (5 O)", "atoms_within_3.5_Å_of_the_moving_O_xyz": "O 0.00 0.00 0.00; In 0.94 -1.01 1.43; In -1.99 0.14 -0.25; Zn -0.12 2.52 0.63; O 1.79 0.88 -1.97; Ga 0.15 1.62 -2.34; O -1.61 1.06 -2.12; O 2.64 -1.16 0.36; Zn 2.39 -0.93 -1.68; O -2.54 -1.44 1.41; O 1.77 2.47 1.24; Zn 2.56 2.02 -0.65; O 0.09 3.11 -1.21; O 1.50 0.07 3.13; O -2.76 -1.57 -1.42", "imaginary_wavenumber_cm⁻¹": 151}, "end": {"trapped_electrons": {"of_the_highest_filled_level": "In with 4 O has 19% (and gains 0.65 e), In with 5 O has 11% (and gains 0.35 e), Zn with 3 O has 10% (and gains 0.20 e)", "closest_of_those_metals": "In–Zn at 2.82 Å, against 2.99 in the perfect film"}, "metals_about_the_emptied_site": "In3Zn"}, "end_over_the_start_eV": {"r²SCAN": 0.46, "HSE06": 0.47, "DD-PBE0": 0.47, "HISS": 0.48, "HSE06, relaxed": 0.49}, "barrier_eV": {"r²SCAN": 1.7, "HSE06": 1.7, "DD-PBE0": 1.72, "HISS": 1.8, "HSE06, relaxed": 1.71}, "barrier's_range_across_methods": {"eV": 0.1, "percent_of_their_mean": 6}, "zero-point_change_eV": -0.02, "rates": {"100 °C": {"prefactor_THz": 17.0, "log10_of_the_rate_per_second": {"r²SCAN": -9.8, "HSE06": -9.7, "DD-PBE0": -10.0, "HISS": -11.1, "HSE06, relaxed": -9.9}, "range_in_decades": 1.3}, "250 °C": {"prefactor_THz": 17.0, "log10_of_the_rate_per_second": {"r²SCAN": -3.2, "HSE06": -3.2, "DD-PBE0": -3.3, "HISS": -4.1, "HSE06, relaxed": -3.3}, "range_in_decades": 0.9}, "400 °C": {"prefactor_THz": 17.0, "log10_of_the_rate_per_second": {"r²SCAN": 0.5, "HSE06": 0.5, "DD-PBE0": 0.4, "HISS": -0.2, "HSE06, relaxed": 0.4}, "range_in_decades": 0.7}}}]}], "note_on_the_runs": "A run of rough relaxations has up to four, with the time of all and the steps of the longest.", "run_times": ["rough r²SCAN relaxations of a search, in our DFT code, 6 runs (167 atoms): 242 to 492 s each on 8 vCPUs (AMD EPYC).", "rough r²SCAN bands, with their saddles and descents, in our DFT code, 48 runs (167 atoms): 105 to 1,377 s each on 8 vCPUs (AMD EPYC, Intel Xeon).", "r²SCAN saddle search and single point, in our DFT code, 5 runs (167 atoms): 233 to 353 s each on 8 vCPUs (AMD EPYC).", "single points in HSE06, DD-PBE0, HISS, with the search for lower states, in our DFT code, 7 runs (167 atoms): 36 to 116 s each on one H200.", "HSE06 saddle search and single point, in our DFT code, 4 runs (167 atoms): 27 to 35 s each on one H200.", "r²SCAN relaxation and single point, in our DFT code, 4 runs (167 atoms): 169 to 252 s each on 8 vCPUs (AMD EPYC).", "HSE06 relaxation and single point, in our DFT code, 4 runs (167 atoms): 20 to 28 s each on one H200.", "the whole cell's rough r²SCAN force constants, by finite differences, in our DFT code, 6 runs (167 atoms): 153 to 376 s each on one H200.", "single points in HSE06, DD-PBE0, HISS, with the search for lower states, in our DFT code (167 atoms): 47 s on one H100.", "the whole cell's rough r²SCAN force constants, by finite differences, in our DFT code, 3 runs (167 atoms): 179 to 198 s each on one H100.", "single points in r²SCAN, HSE06, DD-PBE0, HISS, with the search for lower states, in our DFT code, 4 runs (167 atoms): 40 to 47 s each on one H100."]}